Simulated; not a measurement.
{"material": "P31c Ge₃N₄(10-10) on Fddd InOF(101)", "family": "junctions of semiconductors and insulators", "design": {"substrate": "InOF", "film": "Ge3N4", "fit": 1}, "method": "One abrupt interface between two stoichiometric slabs in vacuum, at 0 K, with the film strained to the substrate. Indices are on the axes of each space group's standard setting. Each crystal was relaxed beforehand in r²SCAN+rVV10 in VASP. The learned potential PET-MAD ranked its faces and endings, and with D3 chose the arrangement, and but for magnetic metals and some other magnets set the film's thinning and inner displacements and each slab's far face, which DFT holds as they are. r²SCAN+rVV10 in our DFT code (PAW, 480 eV, dipole correction) relaxed up to 6 Å on each side of the interface, and the same atoms of each slab alone, for up to three pairs of endings. The values are those of the pair with the highest work of separation less the cost of its two cuts, which is the potential's less what the bare slabs gain in DFT. Band edges are those of the unstrained bulk crystals in HSE06, plus any spin–orbit shift from r²SCAN in VASP, lined up by the atoms' potentials in each slab's middle, and followed to the interface along any field there.", "check_against_measurements": {"summary": "The valence offsets were compared with published measurements on 103 pairs, whatever face was measured, and the conduction offsets on 40, many of them derived from measured gaps. They were 0.91 and 0.93 eV off (root mean square). Half of the valence offsets were within 0.38 eV, but 19 missed by over 1 eV, and the worst by 3.9 eV. Sorted afterwards, those with a face that is said to be made neutral by a partly filled plane, or with a warning of a field, did no better than predicting no change, and those with a gap of over 6 eV were about 1.2 eV off. The work and the dipole are unchecked. About a fifth of the library was added after this comparison: most of its magnets, ordered alloys and semimetals, every crystal of over 24 atoms, and those with Pr, Nd or a noble gas.", "properties": {"valence offset": {"bar": "missed, with a mean error in a change of 0.92 eV, against a bar of 0.35 and 1.76 for predicting no change", "least_change_taken_as_resolved": "0.95 eV"}, "conduction offset": {"bar": "missed, with a mean error in a change of 0.70 eV, against a bar of 0.35 and 1.42 for predicting no change", "least_change_taken_as_resolved": "0.95 eV"}}}, "known_limit": "Our DFT code often warns that a k-mesh, which is shifted off Γ, lacks the crystal's symmetry. For 107 bulk crystals with that warning, the HSE06 gaps were within 0.1 eV of VASP's. Its effect on the slabs is untested.", "warnings": ["Only those faces of Ge₃N₄ that have small cells were tried, so it may have one of lower energy.", "Nothing tests how far the two crystals would react in time, or whether this interface could be grown. Other faces, endings or oxygen contents can give very different values."], "caution": "Some of these results are doubtful; see the notes after them.", "substrate": {"formula": "InOF", "space_group": "Fddd", "lattice_lengths_A": [7.045, 8.39, 10.218], "face": "(101)", "cells_in_the_ending": 1, "outer_planes_before_relaxing": "F, O₂ at 0.7 Å, In₄F₂ at 1.5 Å, O₂ at 2.2 Å (the cut goes through a plane of F₂, and leaves it partly filled, with F)", "on_the_relaxed_bare_face": "each element's outermost atom lies at a depth of 0.0 Å for F, 0.6 Å for O and 1.2 Å for In", "hse06_gap_eV": 3.14, "r2scan_rvv10_gap_without_spin_orbit_coupling_eV": 2.12, "spin_orbit_coupling_included": true, "bare_ionisation_energy_eV": 8.41, "bare_electron_affinity_eV": 5.27}, "film": {"formula": "Ge3N4", "space_group": "P31c", "lattice_lengths_A": [8.207, 8.207, 5.936], "face": "(10-10)", "cells_in_the_ending": 1, "outer_planes_before_relaxing": "Ge, GeN at 0.7 Å, N₄ at 1.3 Å, Ge at 1.8 Å (the cut goes through a plane of Ge₂, and leaves it partly filled, with Ge)", "on_the_relaxed_bare_face": "each element's outermost atom lies at a depth of 0.0 Å for Ge and 0.1 Å for N", "note": "The lattice lengths are the unstrained crystal's, and the bare levels the strained film's.", "hse06_gap_eV": 3.82, "r2scan_rvv10_gap_without_spin_orbit_coupling_eV": 2.77, "spin_orbit_coupling_included": true, "bare_ionisation_energy_eV": 6.79, "bare_electron_affinity_eV": 2.97}, "fit": "1 cell of Ge₃N₄(10-10) on 1 of InOF(101), with [0001] along [10-1], in 52.1 Å² and 168 atoms; the film is strained by +4.5% and +2.2% in the plane and −2.2% along its normal", "values": {"valence_offset_eV": 1.94, "conduction_offset_eV": 2.62, "work_of_separation_J_per_m2": 1.42, "shortest_distance_across_A": 1.8, "interface_dipole_eV": 0.31, "alignment": "staggered (type II), with the lower conduction edge in InOF and the higher valence edge in Ge₃N₄"}, "standard_errors": {}, "definitions": {"valence_offset_eV": "The film's valence edge less the substrate's.", "conduction_offset_eV": "The film's conduction edge less the substrate's.", "work_of_separation_J_per_m2": "The energy to part the interface into two relaxed slabs, with the film still strained.", "shortest_distance_across_A": "The shortest distance between an atom of the substrate and one of the film.", "interface_dipole_eV": "How far joining raises the film's levels against the substrate's, from where a common vacuum level puts them."}, "search": ["the learned potential PET-MAD, with D3's dispersion, relaxed 32 placings, and has a work of separation of 1.45 J/m² for this one", "InOF ends, before relaxing and in one cell of its face, in F, O₂ at 0.7 Å, In₄F₂ at 1.5 Å, O₂ at 2.2 Å (the cut goes through a plane of F₂, and leaves it partly filled, with F)", "Ge₃N₄ ends, before relaxing and in one cell of its face, in Ge, GeN at 0.7 Å, N₄ at 1.3 Å, Ge at 1.8 Å (the cut goes through a plane of Ge₂, and leaves it partly filled, with Ge)"], "other_endings": [], "bonding": "shortest distance across 1.80 Å (Ge–O, the film's atom first); contacts within 1.17 times their covalent radii and 0.7 Å of both atoms' shortest: Ge–O 3.8 per nm² at 1.80–2.06 Å, N–In 3.8 per nm² at 2.21–2.39 Å", "structure": {"cell_A": [[6.206, 0.0, 0.0], [0.0, 8.39, 0.0], [0.0, 0.0, 53.76]], "symbols": "F O O In In In In F F O O F F O O In In In In F F O O F F O O In In In In F F O O F F O O In In In In F F O O F F O O In In In In F F O O F F O O In In In In F F O O F F O O In In In In F F O O F Ge Ge N N N N N Ge Ge Ge Ge N N N N N N Ge Ge Ge Ge N N N N N Ge Ge Ge Ge N N N N N Ge Ge Ge Ge N N N N N N Ge Ge Ge Ge N N N N N Ge Ge Ge Ge N N N N N Ge Ge Ge Ge N N N N N N Ge Ge Ge Ge N N N N N Ge Ge", "substrate_atoms": 84, "positions_from_the_learned_potential_A": [[1.41, 7.46, 6.53], [1.52, 2.11, 7.12], [4.69, 8.34, 7.15], [2.55, 3.74, 7.92], [5.91, 6.76, 7.79], [2.68, 0.33, 7.73], [5.84, 1.6, 7.96], [0.92, 5.07, 7.56], [4.14, 5.06, 7.48], [0.79, 0.04, 8.79], [3.88, 2.13, 8.59], [0.13, 3.18, 9.35], [3.12, 7.16, 9.21], [5.75, 6.26, 9.9], [2.62, 4.21, 9.98], [0.7, 7.97, 10.8], [3.8, 2.51, 10.75], [0.67, 4.62, 10.81], [3.79, 5.9, 10.76], [5.34, 1.06, 10.78], [2.33, 1.0, 10.84], [4.91, 4.21, 11.57], [1.83, 6.29, 11.58], [4.34, 7.34, 12.22], [1.24, 3.15, 12.22], [3.74, 2.1, 12.88], [0.64, 0.0, 12.88], [4.89, 3.78, 13.67], [1.79, 6.71, 13.67], [4.89, 0.42, 13.67], [1.79, 1.68, 13.67], [3.34, 5.24, 13.67], [0.24, 5.24, 13.67], [2.94, 0.0, 14.47], [6.04, 2.1, 14.47], [2.34, 3.15, 15.12], [5.45, 7.34, 15.12], [1.75, 6.29, 15.78], [4.85, 4.2, 15.78], [2.9, 7.97, 16.57], [6.0, 2.52, 16.57], [2.9, 4.61, 16.57], [6.0, 5.87, 16.57], [1.34, 1.05, 16.57], [4.45, 1.05, 16.57], [0.94, 4.2, 17.37], [4.05, 6.29, 17.37], [0.34, 7.34, 18.02], [3.45, 3.15, 18.02], [5.95, 2.1, 18.68], [2.85, 0.0, 18.68], [0.9, 3.78, 19.47], [4.0, 6.71, 19.47], [0.9, 0.42, 19.47], [4.0, 1.68, 19.47], [5.55, 5.24, 19.47], [2.45, 5.24, 19.47], [5.15, 0.0, 20.27], [2.05, 2.1, 20.27], [4.55, 3.15, 20.92], [1.45, 7.34, 20.92], [3.94, 6.27, 21.58], [0.88, 4.19, 21.59], [5.13, 7.94, 22.27], [2.11, 2.58, 22.41], [5.09, 4.61, 22.33], [2.02, 5.85, 22.38], [3.51, 1.02, 22.35], [0.51, 1.12, 22.6], [3.18, 4.21, 23.31], [0.06, 6.25, 23.15], [2.54, 7.18, 24.01], [5.87, 3.36, 23.84], [2.02, 2.11, 24.69], [4.99, 8.36, 24.26], [3.12, 3.77, 25.66], [6.1, 6.59, 25.21], [3.19, 0.29, 25.37], [6.18, 1.59, 24.83], [1.45, 5.14, 25.62], [4.74, 5.05, 25.44], [0.98, 8.32, 25.84], [4.43, 1.97, 26.01], [4.66, 7.41, 26.5], [4.07, 0.37, 47.23], [0.81, 1.97, 46.65], [5.88, 0.59, 47.17], [2.61, 1.23, 46.73], [0.39, 3.6, 47.02], [4.21, 6.99, 46.8], [1.17, 6.27, 46.39], [5.98, 7.36, 46.16], [2.84, 6.48, 45.62], [2.75, 1.2, 44.81], [0.88, 4.56, 45.6], [2.73, 4.77, 44.92], [1.08, 1.97, 44.72], [5.83, 7.85, 44.4], [2.82, 7.83, 44.37], [4.29, 2.1, 44.4], [5.72, 4.87, 44.27], [4.09, 3.93, 43.96], [5.85, 1.21, 43.86], [5.87, 6.43, 43.27], [2.8, 7.46, 42.61], [4.31, 6.48, 42.25], [1.22, 6.53, 42.25], [3.74, 3.63, 42.12], [5.75, 1.27, 42.03], [2.66, 0.7, 41.72], [4.08, 1.92, 41.47], [4.08, 5.09, 41.04], [0.98, 0.9, 40.89], [0.98, 6.12, 40.46], [5.77, 4.89, 40.21], [2.65, 5.47, 39.9], [0.64, 7.82, 39.8], [4.33, 2.34, 39.68], [1.21, 2.28, 39.68], [5.9, 3.28, 39.28], [2.79, 2.23, 38.66], [2.79, 5.41, 38.06], [1.01, 8.08, 38.02], [2.68, 0.56, 37.81], [1.22, 6.29, 37.5], [5.9, 3.65, 37.49], [2.8, 3.65, 37.49], [4.33, 6.29, 37.48], [5.78, 0.55, 37.17], [4.11, 8.08, 36.96], [5.89, 5.41, 36.92], [5.88, 2.23, 36.32], [2.79, 3.29, 35.7], [4.31, 2.28, 35.3], [1.22, 2.34, 35.3], [3.74, 7.82, 35.17], [5.75, 5.47, 35.08], [2.66, 4.89, 34.77], [4.08, 6.12, 34.52], [4.08, 0.9, 34.09], [0.98, 5.09, 33.94], [0.98, 1.92, 33.51], [5.77, 0.7, 33.26], [2.65, 1.27, 32.95], [0.64, 3.63, 32.85], [4.33, 6.53, 32.73], [1.21, 6.47, 32.73], [5.9, 7.47, 32.36], [2.77, 6.43, 31.71], [2.78, 1.25, 31.08], [0.98, 3.89, 31.03], [2.6, 4.82, 30.75], [1.18, 2.09, 30.62], [5.87, 7.84, 30.6], [2.74, 7.87, 30.59], [4.18, 2.07, 30.15], [5.81, 4.68, 30.09], [3.95, 4.38, 29.47], [5.84, 1.22, 30.12], [5.9, 6.41, 29.42], [2.87, 7.3, 28.86], [4.21, 6.13, 28.74], [1.1, 6.87, 28.28], [3.44, 3.52, 27.9], [5.84, 1.23, 28.27], [2.8, 0.46, 27.76], [4.09, 1.85, 27.96], [0.93, 0.19, 27.61]], "relaxed_positions_A": [[1.41, 7.46, 6.53], [1.52, 2.11, 7.12], [4.69, 8.34, 7.15], [2.55, 3.74, 7.92], [5.91, 6.76, 7.79], [2.68, 0.33, 7.73], [5.84, 1.6, 7.96], [0.92, 5.07, 7.56], [4.14, 5.06, 7.48], [0.79, 0.04, 8.79], [3.88, 2.13, 8.59], [0.13, 3.18, 9.35], [3.12, 7.16, 9.21], [5.75, 6.26, 9.9], [2.62, 4.21, 9.98], [0.7, 7.97, 10.8], [3.8, 2.51, 10.75], [0.67, 4.62, 10.81], [3.79, 5.9, 10.76], [5.34, 1.06, 10.78], [2.33, 1.0, 10.84], [4.91, 4.21, 11.57], [1.83, 6.29, 11.58], [4.34, 7.34, 12.22], [1.24, 3.15, 12.22], [3.74, 2.1, 12.88], [0.64, 0.0, 12.88], [4.89, 3.78, 13.67], [1.79, 6.71, 13.67], [4.89, 0.42, 13.67], [1.79, 1.68, 13.67], [3.34, 5.24, 13.67], [0.24, 5.24, 13.67], [2.94, 0.0, 14.47], [6.04, 2.1, 14.47], [2.34, 3.15, 15.12], [5.45, 7.34, 15.12], [1.75, 6.29, 15.78], [4.85, 4.2, 15.78], [2.9, 7.97, 16.57], [6.0, 2.52, 16.57], [2.9, 4.61, 16.57], [6.0, 5.87, 16.57], [1.34, 1.05, 16.57], [4.45, 1.05, 16.57], [0.94, 4.2, 17.37], [4.05, 6.29, 17.37], [0.34, 7.34, 18.02], [3.45, 3.15, 18.02], [5.95, 2.1, 18.68], [2.85, 0.0, 18.68], [0.9, 3.78, 19.47], [4.0, 6.71, 19.47], [0.9, 0.42, 19.47], [4.0, 1.68, 19.47], [5.55, 5.24, 19.47], [2.45, 5.24, 19.47], [5.15, 0.0, 20.27], [2.05, 2.1, 20.27], [4.55, 3.15, 20.92], [1.45, 7.34, 20.92], [3.94, 6.28, 21.56], [0.87, 4.2, 21.56], [5.11, 7.94, 22.29], [2.08, 2.58, 22.44], [5.08, 4.61, 22.35], [2.01, 5.85, 22.4], [3.48, 1.01, 22.28], [0.5, 1.11, 22.54], [3.17, 4.21, 23.26], [0.05, 6.25, 23.15], [2.54, 7.19, 23.98], [5.9, 3.32, 23.78], [2.01, 2.12, 24.69], [4.98, 8.37, 24.26], [3.11, 3.75, 25.74], [6.1, 6.57, 25.23], [3.19, 0.29, 25.39], [6.17, 1.6, 24.86], [1.45, 5.12, 25.56], [4.71, 5.03, 25.35], [0.98, 8.31, 25.82], [4.43, 1.98, 26.0], [4.66, 7.4, 26.49], [4.06, 0.34, 47.21], [0.8, 1.94, 46.63], [5.87, 0.56, 47.15], [2.61, 1.2, 46.71], [0.38, 3.57, 47.01], [4.2, 6.96, 46.78], [1.16, 6.24, 46.37], [5.98, 7.33, 46.14], [2.83, 6.45, 45.6], [2.74, 1.17, 44.79], [0.87, 4.53, 45.58], [2.72, 4.74, 44.9], [1.08, 1.94, 44.71], [5.82, 7.82, 44.38], [2.81, 7.8, 44.35], [4.28, 2.07, 44.38], [5.71, 4.84, 44.26], [4.09, 3.9, 43.94], [5.84, 1.18, 43.84], [5.86, 6.4, 43.25], [2.79, 7.43, 42.59], [4.3, 6.45, 42.23], [1.22, 6.5, 42.23], [3.73, 3.6, 42.11], [5.74, 1.24, 42.02], [2.66, 0.67, 41.7], [4.07, 1.89, 41.45], [4.07, 5.06, 41.02], [0.97, 0.87, 40.88], [0.97, 6.09, 40.45], [5.76, 4.86, 40.2], [2.64, 5.44, 39.88], [0.63, 7.79, 39.79], [4.32, 2.31, 39.67], [1.2, 2.25, 39.66], [5.89, 3.25, 39.26], [2.78, 2.2, 38.64], [2.78, 5.38, 38.04], [1.0, 8.05, 38.0], [2.67, 0.53, 37.79], [1.22, 6.26, 37.48], [5.89, 3.62, 37.47], [2.79, 3.62, 37.48], [4.32, 6.26, 37.46], [5.77, 0.52, 37.15], [4.11, 8.05, 36.94], [5.89, 5.38, 36.9], [5.88, 2.2, 36.3], [2.79, 3.26, 35.68], [4.3, 2.25, 35.28], [1.22, 2.31, 35.28], [3.73, 7.79, 35.16], [5.74, 5.44, 35.06], [2.66, 4.87, 34.75], [4.07, 6.09, 34.5], [4.07, 0.87, 34.07], [0.97, 5.06, 33.92], [0.97, 1.89, 33.49], [5.76, 0.67, 33.24], [2.64, 1.25, 32.93], [0.63, 3.6, 32.83], [4.32, 6.5, 32.71], [1.2, 6.44, 32.71], [5.89, 7.44, 32.34], [2.76, 6.4, 31.7], [2.76, 1.21, 31.07], [0.97, 3.87, 31.02], [2.58, 4.81, 30.72], [1.18, 2.06, 30.59], [5.88, 7.81, 30.58], [2.74, 7.84, 30.56], [4.17, 2.01, 30.12], [5.8, 4.66, 30.06], [3.94, 4.37, 29.47], [5.85, 1.18, 30.11], [5.89, 6.38, 29.39], [2.85, 7.25, 28.83], [4.2, 6.09, 28.7], [1.08, 6.84, 28.24], [3.4, 3.49, 27.92], [5.83, 1.21, 28.25], [2.79, 0.43, 27.74], [4.06, 1.82, 28.02], [0.92, 0.17, 27.6]], "largest_force_eV_per_A": 0.031}, "notes_on_the_results": {"warnings": ["InOF's bare levels, and so the dipole, are those of its partly filled plane, and may be far from a real surface's. So may the line-up, where the crystals hardly bond.", "Alone, the slab of Ge₃N₄ has states deep in its gap, as a face that isn't fully reconstructed does. Its bare levels, the dipole and the work may therefore be far from a real surface's, and so may the line-up where the crystals hardly bond."]}, "run_times": ["structure search with the learned potential PET-MAD and D3 (168 atoms): 610 s on 16 vCPUs (Intel Xeon).", "r²SCAN+rVV10 potentials and edges of a bulk crystal in our DFT code, 2 runs (12 to 28 atoms): 18 to 26 s each on 16 vCPUs (AMD EPYC).", "HSE06 band edges of a bulk crystal in our DFT code (12 atoms): 10 s on 16 vCPUs (AMD EPYC).", "HSE06 band edges of a bulk crystal in our DFT code (28 atoms): 16 s on 60 vCPUs (AMD EPYC).", "r²SCAN+rVV10 relaxation of a slab in our DFT code, 3 runs (84 to 168 atoms): 73 to 811 s each on 16 vCPUs (Intel Xeon).", "r²SCAN+rVV10 single point of a slab in our DFT code, 3 runs (84 to 168 atoms): 105 to 344 s each on 16 vCPUs (Intel Xeon)."]}